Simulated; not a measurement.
{"capacitor": "A film of polar (Pca2₁) Hf₀.₅Zr₀.₅O₂ (001), 8 cation planes thick, at the polar bulk's lattice, between Ti-ended TiN(111) electrodes, polarised upwards, with one added O atom between cation planes 6 and 7", "model": "It's a periodic stack at 0 K, which starts as one domain with abrupt, coherent interfaces, though the search may move their outermost anions. One slab of the electrode joins the film's top to the next image's bottom, which shorts the capacitor. The cell's area is 79.2 Å², each plane has 6 of the film's cations, and the electrodes are strained onto it. The alloy is one ordered arrangement, with the same composition in every layer, so its gap can differ from a random alloy's. Unless a change is named, the film starts stoichiometric, with each face ending in half of a plane of O, one for each outermost cation. Polarisation is counted from the cubic fluorite's, with every O kept between its two planes of cations.", "method": "Plane-wave PAW DFT in VASP 6.6.1 at 520 eV, with 2 irreducible k-points, Gaussian smearing of 0.15 eV and no spin. For each face the learned potential PET-MAD proposed structures, from a basin-hopping search of the registry and the outermost atoms' places, at one orientation of the electrode. Where it found several low ones, they were ranked by three DFT steps each, in a film of 6 cation planes whose middle was held as in the bulk. The whole stack's atoms and its third cell vector were then relaxed in r²SCAN+rVV10, with PET-MAD proposing the steps. Every other method is a single point on that structure. In that relaxed stack PET-MAD tried 24 places for the atom. After three DFT steps its best starts had 0.00 eV and 0.00 eV over the one that was relaxed in r²SCAN+rVV10, as a neutral cell. The defect repeats every 79 Å² (1.3×10¹⁴ cm⁻²), with its nearest image 5.2 Å away. A defect can trade electrons with the electrodes, and a charged one is then a sheet of charge, which can cost more than a dilute one would. The O comes from O₂ at 0 K, with no zero-point energy or correction of the molecule's binding. Where atoms took each other's sites, the defect is given where it ended. The bands' shifts are those of the electrostatic potential at the cations. A barrier is the distance from the Fermi level to the film's band edge, extrapolated to its outermost cations along the straight line of the electrostatic potential at its middle's atoms, whose slope is the field. In a polar (001) fluorite that line is fitted with a tail from each face, which falls to 31% a plane, so its field is the one that the middle would have without the faces' distortions. r²SCAN+rVV10's edges are those of a crystal that repeats the film's middle, on a Γ-centred mesh and without spin–orbit coupling. A layer's offset is null where it lacks a fifth or more of the bulk's anions.", "known_errors": "These energies have no measured values to be checked against. Faces of nearly the same energy can have very different barriers, and the search can miss a lower one. Between HfO₂, Hf₀.₅Zr₀.₅O₂ and ZrO₂ on one electrode, beyond the usual shift between those films, 30% of the barriers differed by over 0.25 eV (14% of their mean), and the worst by 2.5 eV, which can reverse the change on switching. So such a difference may come from the face that was found, and not from the film or electrode.", "numerical_checks": "The relaxation took 6 DFT points, and left a largest force of 0.034 eV/Å. A single point with spin ended with moments of up to 0.28 µB, on Ti, and an energy 0.108 eV a cell lower.", "the_film's_bulk": {"lattice": "stress-free", "atoms_in_its_cell": 12, "that_cell's_r²SCAN+rVV10_edges_A": [5.245, 5.035, 5.057], "angles_deg": [90.0, 90.0, 90.0], "gaps_eV": {"r²SCAN+rVV10": 4.59, "PBEsol": 4.03, "LDA": 3.97, "RPBE": 4.14, "TASK": 5.33, "HSE06": 5.75}, "the_polar_phase's_r²SCAN+rVV10_polarisation_across_the_film_uC_per_cm2": 54.7, "its_PBEsol_optical_permittivity": 5.22}, "the_electrodes": {"crystal": "rock-salt TiN", "face": "Ti-ended TiN(111)", "r²SCAN+rVV10_bulk_a_b_c_A": [4.222, 4.222, 4.222], "principal_strains_to_fit_the_film_percent": [1.4, 1.2], "atomic_planes": 7, "atoms_in_its_first_plane": {"Ti": 10}}, "energy_to_make_it_eV": {"r²SCAN+rVV10": -4.93, "PBEsol": -4.35, "LDA": -4.74, "RPBE": -3.9, "the_methods_agree_in_sign": "yes", "PBEsol_on_a_finer_k-mesh": -4.34, "r²SCAN+rVV10_with_spin": -4.93}, "without_the_defect": {"outcome": "It stays polar, with 90% of the bulk's polarisation across its middle, though at a face it became distorted.", "r²SCAN+rVV10_barriers_at_the_bottom_and_top_eV": {"for_electrons": [0.93, 0.39], "for_holes": [3.65, 4.19]}, "r²SCAN+rVV10_upward_field_MV_per_cm": -3.1}, "r²SCAN+rVV10_surroundings": {"the_moved_or_added_atom": {"height_above_the_bottom_cation_plane_A": 14.81, "its_nearest_atoms_A": "Hf 2.08; Zr 2.11; Zr 2.20; O 2.35; O 2.44; O 2.49; O 2.50; O 2.54", "Bader_charge_e": -1.29}, "electrons_that_the_electrode's_own_atoms_gain_at_the_bottom_and_top_by_Bader": [-0.03, 0.03], "cation_planes_from_the_bottom": {"height_A": [0.0, 2.49, 5.02, 7.55, 10.08, 12.61, 15.12, 17.48], "cations'_offset_above_their_layer's_anions_A": [null, 0.26, 0.27, 0.27, 0.28, 0.28, 0.17, null], "that_offset_in_the_bulk_A": [0.29, 0.29, 0.29, 0.29, 0.29, 0.29, 0.29, 0.29], "states_at_the_Fermi_level_per_eV_and_cation": [0.23, 0.013, 0.0018, 0.00028, 0.0011, 0.013, 0.057, 0.33], "cations'_mean_Bader_charge_e": [2.19, 2.67, 2.67, 2.67, 2.67, 2.66, 2.64, 1.98], "that_offset_without_the_defect_A": [null, 0.25, 0.26, 0.26, 0.26, 0.26, 0.18, null], "the_defect's_shift_of_the_bands_against_the_Fermi_level_eV": [0.0, 0.02, 0.04, 0.05, 0.04, -0.02, -0.12, -0.03]}}, "r²SCAN+rVV10_structure": {"formula": "O97Hf24Zr24Ti40N30", "cell_A": [[5.245, 0.0, 0.0], [0.005, 15.105, 0.0], [0.805, -7.486, 29.964]], "only_these_atoms_are_printed": "those within 4.5 Å of the defect", "atoms_x_y_z_A": "O 3.35 0.77 10.72; O 1.44 13.95 11.36; O 4.07 13.55 11.38; Hf 0.23 2.52 12.51; Hf 0.22 12.54 12.58; Zr 2.83 14.96 12.67; O 2.05 1.71 13.00; O 4.76 0.73 13.15; O 1.97 11.53 13.39; O 4.00 3.41 13.82; O 1.20 13.88 13.85; O 3.97 13.35 13.88; O 1.34 3.86 13.91; O 2.95 0.34 14.81; Hf 4.94 14.87 15.04; Zr 2.51 2.39 15.06; Zr 2.45 12.65 15.14; O 0.77 1.25 15.98; O 3.83 11.25 16.07; O 3.82 3.77 16.18; O 1.04 13.73 16.32; O 1.23 3.63 16.45; O 3.74 13.77 16.56; O 3.46 1.47 16.81; Zr 2.19 0.07 17.32; Hf 5.01 2.65 17.52; O 3.27 15.06 19.02"}, "run_times": ["r²SCAN+rVV10 relaxation of the film's bulk crystal in VASP (12 atoms): 974 s on 32 vCPUs (AMD EPYC).", "r²SCAN+rVV10, PBEsol, LDA, RPBE, TASK band edges of the film's bulk crystal in VASP (12 atoms): 110 s on 32 vCPUs (AMD EPYC).", "HSE06 band edges of the film's bulk crystal in VASP (12 atoms): 2,856 s on 32 vCPUs (AMD EPYC).", "r²SCAN+rVV10 Berry phases and PBEsol optical permittivity of the film's bulk crystal in VASP (12 atoms): 1,084 s on 32 vCPUs (AMD EPYC).", "r²SCAN+rVV10 relaxation of an electrode's bulk crystal in VASP (8 atoms): 752 s on 16 vCPUs (AMD EPYC).", "r²SCAN+rVV10 relaxation and single points of a molecule in VASP (2 atoms): 313 s on 16 vCPUs (AMD EPYC).", "search for an interface's structure with the learned potential PET-MAD, 2 runs (142 atoms): 795 to 835 s each on 32 vCPUs (AMD EPYC).", "first relaxation of a capacitor with the learned potential PET-MAD, 8 runs (178 to 214 atoms): 18 to 47 s each on 8 vCPUs (AMD EPYC, Intel Xeon).", "r²SCAN+rVV10 relaxation of a capacitor in VASP, with steps from PET-MAD, 12 runs (178 to 215 atoms): 3,230 to 9,263 s each on 32 vCPUs (AMD EPYC, Intel Xeon).", "search for a defect's site with the learned potential PET-MAD (214 atoms): 123 s on 32 vCPUs (Intel Xeon).", "r²SCAN+rVV10 single point of a capacitor in VASP, with Bader charges by critic2, 2 runs (214 to 215 atoms): 2,504 to 2,507 s each on 32 vCPUs (AMD EPYC).", "PBEsol, LDA, RPBE single points of a capacitor in VASP, 2 runs (214 to 215 atoms): 2,857 to 8,735 s each on 32 vCPUs (AMD EPYC, Intel Xeon).", "PBEsol single point of a capacitor in VASP, 2 runs (214 to 215 atoms): 3,453 to 3,536 s each on 32 vCPUs (AMD EPYC).", "r²SCAN+rVV10 single point of a capacitor with spin in VASP, 2 runs (214 to 215 atoms): 5,934 to 6,746 s each on 32 vCPUs (AMD EPYC).", "TASK single point of a capacitor in VASP (214 atoms): 1,863 s on 32 vCPUs (AMD EPYC).", "r²SCAN+rVV10 band edges and Berry phase of a crystal that repeats the film's middle in VASP (12 atoms): 80 s on 32 vCPUs (AMD EPYC)."]}